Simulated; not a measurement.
{"film": "amorphous In–Ga–Zn oxide (In:Ga:Zn = 5:1:3)", "defect": "one H in an oxygen vacancy", "series": "Single H atoms in oxygen vacancies in amorphous In–Ga–Zn oxide (In:Ga:Zn = 5:1:3), from site to site", "method": "Plane-wave PAW DFT in our DFT code, at the one k-point (¼, ¼, ¼) and at the film's own fixed lattice. r²SCAN found the structures, with the middle of a smooth cutoff at 330 eV in the searches and then at 540 eV. HSE06, DD-PBE0 and HISS are single points at those structures, at 510 eV. DD-PBE0 has 1/ε∞ = 0.255 of exact exchange, by the film's calculated ε∞, and HISS is a double range-separated hybrid. An even number of electrons was relaxed without spin, and then tested for a lower magnetic state in r²SCAN, but in the hybrids only at saddles with a narrow gap. \"HSE06, relaxed\" is no single point, but has each structure converged again in HSE06. At each charge DFT relaxed starting structures about the site, and for a full shell that stayed there a learned potential proposed more. The lowest form at the site was taken, which needn't be the lowest in the cell. Where hops were searched, it then settled, step by step, into any lower minimum that it reaches with its electrons kept, either over less than 0.2 eV or, if that minimum is no hop away, by a way no higher than its lowest hop. Values are for the settled form unless they say otherwise. Only forms with the H on metal were searched, and a hydroxyl beside trapped electrons may lie lower. Further electrons count as the defect's if a metal within 4.2 Å of the H has a good share of them, so their trap may be a new bond beside it. Some starts at −1 moved metals or an O by 1 to 3 Å to make room for one, and how fast such a form arises is unknown. The learned potential followed up only the first round of those starts, and only where that gave a new or lower form. A hop moves an O or H by over 1.5 Å to another site, or changes what an H is bonded to. It keeps any trapped electrons at every minimum and saddle on its way, and in r²SCAN has a barrier back of at least 0.15 eV. Its barrier is r²SCAN's highest saddle over the start, with no zero-point energy or correction for images. Where it has several, those within 0.1 eV of that one were tested too, and some lower ones, as where its prefactor is large. Its rate adds the waiting time over any of them that lengthens the wait by a quarter or more in some method. An untested one may still be the slowest. A rate is along that one way, and counts no time in any minimum but the start. A hop's end may fall further. A single hop may be undone, so these aren't the activation energies of diffusion. Climbing-image nudged elastic bands (NEBs) ran towards the likeliest neighbouring minima. A saddle was sought at each hump, and any that converged was relaxed down both sides, until saddles, or NEBs with no hump, joined the two ends, or a few rounds had run. The lowest hops found are given, with each sort of end in turn. Rates are from harmonic transition-state theory with quantum modes and no thermal expansion, times Skodje and Truhlar's tunnelling factor for a parabolic barrier. A prefactor is one saddle's rate divided by exp(−barrier/kT), so it includes the zero-point energy, which the barrier leaves out. Every method's rate has r²SCAN's prefactor, in which any other mode within 15 cm⁻¹ of zero counts as 15. The modes are the whole cell's, at the lower cutoff. Structures and charges are r²SCAN's. In, Ga and Zn count as bonded to O within 2.65, 2.35 and 2.5 Å, and to H within 2.45, 2.2 and 2.25. A bond to O is broken or made if it passes that by 0.15 Å on both sides. Coordinates are in Å from the O, the vacant site, the H or the middle of two H.", "film's_making": "The film is modelled by 6 cubic, periodic and stoichiometric cells of 168 atoms, with no surface and no hydrogen of their own. A learned potential cooled each from a melt, at 10 K/ps from 1,900 to 700 K, at no pressure. 2 more of this film's cells were dropped for beginning to crystallise. r²SCAN relaxed the cells to zero pressure, though a cube keeps a shear stress of about 1 GPa, and aged them: it put a vacancy (neutral, and +2) or a proton at each O, or a hydride beside each metal atom, relaxed, undid that and relaxed again, and kept any form that was over 0.04 eV lower with no O–O or metal–metal bond. A wider search can still find lower ones. A sputtered or ALD film isn't made so, and its structure may differ.", "known_errors": "At 34 sites r²SCAN's search was repeated with twice the effort and another seed. Of their 50 lowest barriers, 37 stayed within 0.05 eV. The rest moved by a median of 24%, and three several-fold, mostly as the defect began in another form. At the full cutoff and with opposite finite differences, 12 hops' r²SCAN prefactors moved by 0.08 of a decade (root mean square; 20%), but the harmonic approximation itself wasn't tested. Converged again in cells eight times as large, in r²SCAN at the lower cutoff, 61 barriers moved by 0.10 eV (root mean square; 12% of their mean), and most where the defect rearranges the film widely. Nine more had saddles whose filled level lay over r²SCAN's conduction edge or within 0.3 eV of it, and at least four of those ionised. Even with their electrons kept at the defect, the nine fell by 25% on average (17% in HSE06 at those structures), and two by over 75%. At the same structures, 31 r²SCAN barriers differed in VASP by 0.05 eV (root mean square; 6%). Against the RPA at the same structures, 36 barriers of defects with H were on average 12% lower in r²SCAN, and 7 to 8% in HSE06 and DD-PBE0, while HISS's scattered by 12%. For 24 of bare vacancies, the root mean square difference was 5% in HSE06 and DD-PBE0, 10% in r²SCAN and 14% in HISS.", "lab_check": "We found no measured barrier or rate that is known to be this defect's, so these values are unchecked. Models of films' anneals and transistors' drift that were built on like calculations have missed their tests against measurements.", "cell": {"atoms": "In40 Ga8 Zn24 O96", "side_Å": 12.97, "film's_density_g/cm³": 6.31}, "site": "cell 2, site 151 (GaZn2), an O that was chosen at random, apart from its cell's others", "charges": [{"charge": "+1", "start": {"vacant_O_site_in_the_perfect_film": {"its_metals_(and_how_many_O_each_has)": "Ga at 1.85 Å (4 O), Zn at 1.94 Å (4 O), Zn at 1.95 Å (4 O)", "Bader_charge_e": -1.31, "electron's_potential_energy_over_the_mean_at_O_eV": -0.36}, "hydrogen_is": "H on metal", "hydrogen": [{"nearest_O_Å": 2.765, "its_metals": "Ga at 1.72 Å (3 O), Zn at 1.77 Å (3 O)", "Bader_charge_e": -0.48}]}, "search": "36 relaxations at neighbouring places, 26 NEBs and 25 saddles", "hops": [{"hop": "from H on metal to a hydroxyl", "saddles_on_the_way": 1, "H_moves_Å": [2.16], "film's_change": {"furthest_move": "Zn by 0.43 Å"}, "saddle": {"its_unstable_mode_moves_most": "H", "hydrogen": [{"nearest_O_Å": 1.525, "its_metals": "Zn at 1.84 Å (3 O)", "Bader_charge_e": -0.12}], "atoms_within_3.5_Å_of_the_moving_H_xyz": "H 0.00 0.00 0.00; O -1.21 0.53 -0.76; Zn 1.55 0.96 0.19; Ga 1.14 -1.97 -0.02; Zn -0.62 -0.25 2.27; In -1.96 -1.42 -0.86; O 0.92 2.38 -1.05; O -0.36 -2.79 -0.72; In -0.26 1.48 -2.61; O 0.99 -0.19 -2.94; O -2.20 0.76 2.13; In -2.45 2.01 0.42; O 3.06 0.71 -1.15; O 2.31 1.88 1.69", "imaginary_wavenumber_cm⁻¹": 1260}, "end": {"hydrogen_is": "a hydroxyl", "hydrogen": [{"nearest_O_Å": 0.976, "next_O_Å": 2.19, "between_those_O_Å": 2.79, "nearest_O's_metals": "In at 2.17 Å (5 O), In at 2.32 Å (6 O), In at 2.41 Å (6 O)", "Bader_charge_e": 0.54}], "trapped_electrons": {"of_the_highest_filled_level": "Ga with 3 O has 10% (and gains 0.59 e), Zn with 3 O has 10% (and gains 0.44 e), Zn with 3 O has 7% (and gains 0.25 e)", "closest_of_those_metals": "Ga–Zn at 2.74 Å, against 3.26 in the perfect film"}}, "end_over_the_start_eV": {"r²SCAN": -0.02, "HSE06": -0.06, "DD-PBE0": -0.05, "HISS": 0.15, "HSE06, relaxed": -0.06}, "barrier_eV": {"r²SCAN": 1.17, "HSE06": 1.26, "DD-PBE0": 1.27, "HISS": 1.56, "HSE06, relaxed": 1.25}, "barrier's_range_across_methods": {"eV": 0.39, "percent_of_their_mean": 30}, "zero-point_change_eV": -0.1, "rates": {"100 °C": {"prefactor_THz": 1500.0, "log10_of_the_rate_per_second": {"r²SCAN": -0.6, "HSE06": -1.8, "DD-PBE0": -2.1, "HISS": -5.9, "HSE06, relaxed": -1.8}, "range_in_decades": 5.3, "H's_rate_over_D's": 4.0}, "250 °C": {"prefactor_THz": 430.0, "log10_of_the_rate_per_second": {"r²SCAN": 3.4, "HSE06": 2.5, "DD-PBE0": 2.3, "HISS": -0.4, "HSE06, relaxed": 2.6}, "range_in_decades": 3.8, "H's_rate_over_D's": 2.2}, "400 °C": {"prefactor_THz": 270.0, "log10_of_the_rate_per_second": {"r²SCAN": 5.7, "HSE06": 5.0, "DD-PBE0": 4.9, "HISS": 2.7, "HSE06, relaxed": 5.0}, "range_in_decades": 2.9, "H's_rate_over_D's": 1.8}}}, {"hop": "from H on metal to a hydroxyl", "saddles_on_the_way": 1, "H_moves_Å": [2.96], "film's_change": {"furthest_move": "Zn by 0.48 Å"}, "saddle": {"its_unstable_mode_moves_most": "H", "hydrogen": [{"nearest_O_Å": 1.523, "its_metals": "Zn at 1.84 Å (3 O), Ga at 1.87 Å (3 O)", "Bader_charge_e": -0.08}], "atoms_within_3.5_Å_of_the_moving_H_xyz": "H 0.00 0.00 0.00; O 0.06 0.10 -1.52; Zn 0.74 1.25 1.13; Ga 0.38 -1.59 0.90; Ga 1.86 -0.39 -1.33; O 2.30 1.08 -0.21; O 1.75 -1.88 -0.31; O -2.36 1.09 0.05; O -1.20 -2.38 0.27; In -1.18 1.89 -1.56; O 0.09 2.73 -0.03; In -2.76 -0.94 0.14; Zn 1.86 2.67 -1.26", "imaginary_wavenumber_cm⁻¹": 1222}, "end": {"hydrogen_is": "a hydroxyl", "hydrogen": [{"nearest_O_Å": 0.973, "next_O_Å": 2.26, "between_those_O_Å": 2.9, "nearest_O's_metals": "Ga at 1.93 Å (4 O), In at 2.26 Å (6 O), In at 2.52 Å (6 O)", "Bader_charge_e": 0.58}], "trapped_electrons": {"of_the_highest_filled_level": "Zn with 3 O has 12% (and gains 0.40 e), Ga with 3 O has 12% (and gains 0.61 e), Zn with 3 O has 8% (and gains 0.26 e)", "closest_of_those_metals": "Zn–Ga at 2.70 Å, against 3.26 in the perfect film"}}, "end_over_the_start_eV": {"r²SCAN": -0.28, "HSE06": -0.32, "DD-PBE0": -0.32, "HISS": -0.13, "HSE06, relaxed": -0.33}, "barrier_eV": {"r²SCAN": 1.47, "HSE06": 1.57, "DD-PBE0": 1.59, "HISS": 1.86, "HSE06, relaxed": 1.57}, "barrier's_range_across_methods": {"eV": 0.39, "percent_of_their_mean": 24}, "zero-point_change_eV": -0.06, "rates": {"100 °C": {"prefactor_THz": 120.0, "log10_of_the_rate_per_second": {"r²SCAN": -5.7, "HSE06": -7.1, "DD-PBE0": -7.4, "HISS": -11.0, "HSE06, relaxed": -7.1}, "range_in_decades": 5.3, "H's_rate_over_D's": 3.0}, "250 °C": {"prefactor_THz": 49.0, "log10_of_the_rate_per_second": {"r²SCAN": -0.4, "HSE06": -1.5, "DD-PBE0": -1.6, "HISS": -4.2, "HSE06, relaxed": -1.4}, "range_in_decades": 3.8, "H's_rate_over_D's": 1.9}, "400 °C": {"prefactor_THz": 35.0, "log10_of_the_rate_per_second": {"r²SCAN": 2.6, "HSE06": 1.8, "DD-PBE0": 1.6, "HISS": -0.4, "HSE06, relaxed": 1.8}, "range_in_decades": 2.9, "H's_rate_over_D's": 1.7}}}, {"hop": "H moves among the metals", "saddles_on_the_way": 1, "H_moves_Å": [3.88], "film's_change": {"furthest_move": "Zn by 0.88 Å", "move_over_0.5_Å": "2 Zn, 1 Ga and 1 O", "bonds_broken": "2 In–O and 1 Zn–O", "bonds_made": "1 Zn–O"}, "saddle": {"its_unstable_mode_moves_most": "H", "hydrogen": [{"nearest_O_Å": 2.346, "its_metals": "Ga at 1.57 Å (3 O)", "Bader_charge_e": -0.34}], "atoms_within_3.5_Å_of_the_moving_H_xyz": "H 0.00 0.00 0.00; Ga 1.16 0.32 -1.01; O -0.25 0.48 -2.28; O 2.33 0.04 0.60; O -0.09 0.98 2.21; Zn 1.05 -0.72 2.08; O -0.68 -1.64 1.73; O -2.70 0.95 0.30; In -1.84 1.62 -1.57; In -2.09 0.00 2.20; Zn -0.69 2.60 1.57; In -1.82 -2.64 0.29; O 2.57 0.63 -2.13", "imaginary_wavenumber_cm⁻¹": 414}, "end": {"hydrogen_is": "H on metal", "hydrogen": [{"nearest_O_Å": 2.45, "its_metals": "Ga at 1.61 Å (3 O), In at 2.04 Å (5 O)", "Bader_charge_e": -0.47}]}, "end_over_the_start_eV": {"r²SCAN": 1.45, "HSE06": 1.39, "DD-PBE0": 1.38, "HISS": 1.34, "HSE06, relaxed": 1.38}, "barrier_eV": {"r²SCAN": 2.58, "HSE06": 2.53, "DD-PBE0": 2.53, "HISS": 2.59, "HSE06, relaxed": 2.53}, "barrier's_range_across_methods": {"eV": 0.06, "percent_of_their_mean": 2}, "zero-point_change_eV": 0.02, "rates": {"100 °C": {"prefactor_THz": 18.0, "log10_of_the_rate_per_second": {"r²SCAN": -21.5, "HSE06": -20.9, "DD-PBE0": -20.9, "HISS": -21.7, "HSE06, relaxed": -20.8}, "range_in_decades": 0.8, "H's_rate_over_D's": 1.2}, "250 °C": {"prefactor_THz": 23.0, "log10_of_the_rate_per_second": {"r²SCAN": -11.5, "HSE06": -11.0, "DD-PBE0": -11.0, "HISS": -11.6, "HSE06, relaxed": -11.0}, "range_in_decades": 0.6, "H's_rate_over_D's": 1.2}, "400 °C": {"prefactor_THz": 26.0, "log10_of_the_rate_per_second": {"r²SCAN": -5.9, "HSE06": -5.5, "DD-PBE0": -5.5, "HISS": -6.0, "HSE06, relaxed": -5.5}, "range_in_decades": 0.5, "H's_rate_over_D's": 1.2}}}]}], "note_on_the_runs": "A run of rough relaxations has up to four, with the time of all and the steps of the longest.", "run_times": ["rough r²SCAN relaxations of a search, in our DFT code, 9 runs (168 atoms): 309 to 495 s each on 8 vCPUs (AMD EPYC).", "rough r²SCAN bands, with their saddles and descents, in our DFT code, 26 runs (168 atoms): 107 to 1,226 s each on 8 vCPUs (AMD EPYC).", "r²SCAN saddle search and single point, in our DFT code, 3 runs (168 atoms): 357 to 390 s each on 8 vCPUs (AMD EPYC).", "single points in HSE06, DD-PBE0, HISS, with the search for lower states, in our DFT code, 6 runs (168 atoms): 40 to 67 s each on one H200.", "HSE06 saddle search and single point, in our DFT code, 3 runs (168 atoms): 29 to 41 s each on one H200.", "r²SCAN relaxation and single point, in our DFT code, 3 runs (168 atoms): 259 to 352 s each on 8 vCPUs (AMD EPYC).", "HSE06 relaxation and single point, in our DFT code, 3 runs (168 atoms): 23 to 31 s each on one H200.", "the whole cell's rough r²SCAN force constants, by finite differences, in our DFT code, 4 runs (168 atoms): 199 to 231 s each on one H200."]}